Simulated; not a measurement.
{"material": "F-43m NbRuSb(110) on P-4m2 AlInAs₂(100) [zincblende (110)]", "family": "junctions of semiconductors and insulators", "design": {"substrate": "AlInAs2", "film": "NbRuSb", "fit": 1}, "method": "One abrupt interface between two stoichiometric slabs in vacuum, at 0 K, with the film strained to the substrate. Indices are on the axes of each space group's standard setting. Each crystal was relaxed beforehand in r²SCAN+rVV10 in VASP. The learned potential PET-MAD ranked its faces and endings, and with D3 chose the arrangement, and but for magnetic metals and some other magnets set the film's thinning and inner displacements and each slab's far face, which DFT holds as they are. r²SCAN+rVV10 in our DFT code (PAW, 480 eV, dipole correction) relaxed up to 6 Å on each side of the interface, and the same atoms of each slab alone, for up to three pairs of endings. The values are those of the pair with the highest work of separation less the cost of its two cuts, which is the potential's less what the bare slabs gain in DFT. Band edges are those of the unstrained bulk crystals in HSE06, plus any spin–orbit shift from r²SCAN in VASP, lined up by the atoms' potentials in each slab's middle, and followed to the interface along any field there.", "check_against_measurements": {"summary": "The valence offsets were compared with published measurements on 103 pairs, whatever face was measured, and the conduction offsets on 40, many of them derived from measured gaps. They were 0.91 and 0.93 eV off (root mean square). Half of the valence offsets were within 0.38 eV, but 19 missed by over 1 eV, and the worst by 3.9 eV. Sorted afterwards, those with a face that is said to be made neutral by a partly filled plane, or with a warning of a field, did no better than predicting no change, and those with a gap of over 6 eV were about 1.2 eV off. The work and the dipole are unchecked. About a fifth of the library was added after this comparison: most of its magnets, ordered alloys and semimetals, every crystal of over 24 atoms, and those with Pr, Nd or a noble gas.", "properties": {"valence offset": {"bar": "missed, with a mean error in a change of 0.92 eV, against a bar of 0.35 and 1.76 for predicting no change", "least_change_taken_as_resolved": "0.95 eV"}, "conduction offset": {"bar": "missed, with a mean error in a change of 0.70 eV, against a bar of 0.35 and 1.42 for predicting no change", "least_change_taken_as_resolved": "0.95 eV"}}}, "known_limit": "Our DFT code often warns that a k-mesh, which is shifted off Γ, lacks the crystal's symmetry. For 107 bulk crystals with that warning, the HSE06 gaps were within 0.1 eV of VASP's. Its effect on the slabs is untested.", "warnings": ["Under this face, AlInAs₂'s ordered cell has planes with unlike shares of In and Al, where a random alloy's are alike. So its bare levels and the values belong to this ordering and ending, and needn't be the alloy's.", "AlInAs₂ is a small ordered cell, which stands for a crystal whose mixed atoms are usually disordered. Its gap and band edges may differ from a random one's by a few tenths of an eV.", "Nothing tests how far the two crystals would react in time, or whether this interface could be grown. Other faces, endings or oxygen contents can give very different values."], "caution": "Some of these results are doubtful; see the notes after them.", "substrate": {"formula": "AlInAs2", "space_group": "P-4m2", "lattice_lengths_A": [4.14, 4.14, 5.898], "face": "(100)", "cells_in_the_ending": 1, "outer_planes_before_relaxing": "AlAs, InAs at 2.1 Å", "on_the_relaxed_bare_face": "each element's outermost atom lies at a depth of 0.0 Å for As, 0.8 Å for Al and 2.2 Å for In", "hse06_gap_eV": 1.4, "r2scan_rvv10_gap_without_spin_orbit_coupling_eV": 1.22, "spin_orbit_coupling_included": true, "bare_ionisation_energy_eV": 5.45, "bare_electron_affinity_eV": 4.05}, "film": {"formula": "NbRuSb", "space_group": "F-43m", "lattice_lengths_A": [6.15, 6.15, 6.15], "face": "(110)", "cells_in_the_ending": 1, "outer_planes_before_relaxing": "NbRuSb, NbRuSb at 2.2 Å", "on_the_relaxed_bare_face": "each element's outermost atom lies at a depth of 0.0 Å for Sb, 0.4 Å for Ru and 0.4 Å for Nb", "note": "The lattice lengths are the unstrained crystal's, and the bare levels the strained film's.", "hse06_gap_eV": 0.99, "r2scan_rvv10_gap_without_spin_orbit_coupling_eV": 0.56, "spin_orbit_coupling_included": true, "bare_ionisation_energy_eV": 4.7, "bare_electron_affinity_eV": 3.7}, "fit": "1 cell of NbRuSb(110) on 1 of AlInAs₂(100), with [1-10] along [010], in 24.4 Å² and 57 atoms; the film is strained by −4.1% and −4.8% in the plane and +4.6% along its normal", "values": {"valence_offset_eV": 0.85, "conduction_offset_eV": 0.45, "work_of_separation_J_per_m2": 2.2, "shortest_distance_across_A": 2.52, "interface_dipole_eV": 0.1, "alignment": "staggered (type II), with the lower conduction edge in AlInAs₂ and the higher valence edge in NbRuSb"}, "standard_errors": {}, "definitions": {"valence_offset_eV": "The film's valence edge less the substrate's.", "conduction_offset_eV": "The film's conduction edge less the substrate's.", "work_of_separation_J_per_m2": "The energy to part the interface into two relaxed slabs, with the film still strained.", "shortest_distance_across_A": "The shortest distance between an atom of the substrate and one of the film.", "interface_dipole_eV": "How far joining raises the film's levels against the substrate's, from where a common vacuum level puts them."}, "search": ["the learned potential PET-MAD, with D3's dispersion, relaxed 32 placings of 2 pairs of endings, and has a work of separation of 2.16 J/m² for this one", "AlInAs₂ ends, before relaxing and in one cell of its face, in AlAs, InAs at 2.1 Å", "NbRuSb ends, before relaxing and in one cell of its face, in NbRuSb, NbRuSb at 2.2 Å", "AlInAs₂'s indices are on its ordered cell's axes, and its (100) is the (110) face of its parent zincblende"], "other_endings": ["in the same DFT with AlInAs₂ ending in InAs, AlAs at 2.1 Å, which ranks 0.16 J/m² behind: valence offset +0.99 eV, conduction offset +0.58 eV, dipole +0.35 eV and work of separation 2.04 J/m², with a bare ionisation energy of 5.33 eV for AlInAs₂ and Ru–As nearest across (its joined cell's furthest atom, of As, moved 0.21 Å; less sure, for states deep in a bare slab's gap)"], "bonding": "shortest distance across 2.52 Å (Ru–As, the film's atom first); contacts within 1.17 times their covalent radii and 0.7 Å of both atoms' shortest: Ru–As 4.1 per nm² at 2.52 Å, Sb–Al 4.1 per nm² at 2.73 Å, Nb–Al 4.1 per nm² at 2.73 Å, Nb–As 8.2 per nm² at 2.90 Å", "structure": {"cell_A": [[4.14, 0.0, 0.0], [0.0, 5.898, 0.0], [0.0, 0.0, 61.44]], "symbols": "In As Al As In As Al As In As Al As In As Al As In As Al As In As Al As Nb Ru Sb Nb Ru Sb Nb Ru Sb Nb Ru Sb Nb Ru Sb Nb Ru Sb Nb Ru Sb Nb Ru Sb Nb Ru Sb Nb Ru Sb Nb Ru Sb", "substrate_atoms": 24, "positions_from_the_learned_potential_A": [[4.14, 5.46, 7.37], [2.07, 4.08, 6.72], [2.07, 2.95, 8.9], [0.0, 1.6, 8.97], [0.0, 5.88, 11.06], [2.07, 4.27, 11.02], [2.07, 2.95, 13.11], [0.0, 1.6, 13.11], [0.0, 0.0, 15.18], [2.07, 4.3, 15.18], [2.07, 2.95, 17.25], [0.0, 1.6, 17.25], [0.0, 0.0, 19.32], [2.07, 4.3, 19.32], [2.07, 2.95, 21.39], [0.0, 1.6, 21.39], [0.0, 0.0, 23.46], [2.07, 4.3, 23.46], [2.06, 2.93, 25.48], [4.13, 1.59, 25.56], [4.14, 0.01, 27.65], [2.07, 4.33, 27.53], [2.06, 2.98, 29.52], [4.13, 1.54, 29.79], [2.06, 1.63, 54.4], [4.14, 0.2, 54.41], [2.06, 4.44, 54.72], [4.13, 4.62, 52.32], [2.06, 3.13, 52.26], [4.13, 1.6, 52.22], [2.07, 1.67, 49.97], [4.13, 0.21, 49.98], [2.06, 4.55, 50.02], [4.14, 4.63, 47.73], [2.07, 3.17, 47.73], [4.14, 1.6, 47.73], [2.07, 1.68, 45.46], [4.14, 0.22, 45.46], [2.07, 4.55, 45.46], [4.14, 4.63, 43.18], [2.07, 3.17, 43.19], [4.14, 1.6, 43.19], [2.07, 1.68, 40.91], [4.14, 0.22, 40.91], [2.07, 4.55, 40.91], [4.14, 4.63, 38.64], [2.07, 3.17, 38.64], [4.14, 1.6, 38.64], [2.07, 1.68, 36.38], [4.14, 0.22, 36.39], [2.07, 4.55, 36.36], [4.13, 4.62, 34.1], [2.06, 3.16, 34.1], [4.13, 1.62, 34.15], [2.07, 1.67, 31.89], [4.13, 0.26, 31.95], [2.06, 4.55, 31.78]], "relaxed_positions_A": [[4.14, 5.46, 7.37], [2.07, 4.08, 6.72], [2.07, 2.95, 8.9], [0.0, 1.6, 8.97], [0.0, 5.88, 11.06], [2.07, 4.27, 11.02], [2.07, 2.95, 13.11], [0.0, 1.6, 13.11], [0.0, 0.0, 15.18], [2.07, 4.3, 15.18], [2.07, 2.95, 17.25], [0.0, 1.6, 17.25], [0.0, 0.0, 19.32], [2.07, 4.3, 19.32], [2.07, 2.95, 21.39], [0.0, 1.6, 21.39], [0.0, 0.0, 23.46], [2.07, 4.3, 23.46], [2.07, 2.93, 25.5], [4.14, 1.59, 25.55], [4.14, 0.06, 27.7], [2.07, 4.36, 27.51], [2.07, 3.05, 29.52], [4.14, 1.56, 29.84], [2.06, 1.57, 54.42], [4.13, 0.15, 54.42], [2.06, 4.39, 54.74], [4.13, 4.56, 52.34], [2.06, 3.08, 52.28], [4.13, 1.54, 52.23], [2.06, 1.62, 49.99], [4.13, 0.15, 50.0], [2.06, 4.49, 50.04], [4.14, 4.57, 47.75], [2.06, 3.11, 47.75], [4.13, 1.55, 47.75], [2.07, 1.62, 45.47], [4.13, 0.16, 45.48], [2.06, 4.5, 45.48], [4.14, 4.57, 43.2], [2.06, 3.11, 43.2], [4.13, 1.55, 43.2], [2.07, 1.62, 40.93], [4.13, 0.16, 40.93], [2.06, 4.5, 40.93], [4.14, 4.57, 38.65], [2.06, 3.11, 38.66], [4.13, 1.55, 38.66], [2.06, 1.63, 36.4], [4.13, 0.16, 36.4], [2.06, 4.5, 36.38], [4.13, 4.58, 34.1], [2.06, 3.1, 34.11], [4.13, 1.57, 34.17], [2.06, 1.65, 31.87], [4.13, 0.21, 31.96], [2.06, 4.51, 31.82]], "largest_force_eV_per_A": 0.014}, "notes_on_the_results": {"warnings": ["Alone, the slab of NbRuSb has states deep in its gap, as a face that isn't fully reconstructed does. Its bare levels, the dipole and the work may therefore be far from a real surface's, and so may the line-up where the crystals hardly bond."]}, "run_times": ["structure search with the learned potential PET-MAD and D3 (57 atoms): 107 s on 16 vCPUs (AMD EPYC).", "r²SCAN+rVV10 potentials and edges of a bulk crystal in our DFT code, 2 runs (3 to 4 atoms): 4 to 7 s each on 16 vCPUs (AMD EPYC, Intel Xeon).", "HSE06 band edges of a bulk crystal in our DFT code, 2 runs (3 to 4 atoms): 7 to 9 s each on 16 vCPUs (AMD EPYC).", "r²SCAN+rVV10 relaxation of a slab in our DFT code, 5 runs (24 to 57 atoms): 19 to 327 s each on 16 vCPUs (AMD EPYC).", "r²SCAN+rVV10 single point of a slab in our DFT code, 5 runs (24 to 57 atoms): 15 to 99 s each on 16 vCPUs (AMD EPYC)."]}